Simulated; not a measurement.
{"series": "Competing phases: perovskite CaTiO₃ with 1 Na for Ca and 1 M for Ti in 8 formula units, with its cations in a quasi-random order, stress-free", "what_changes": "M", "about": "These values are gathered from the members' own records, and the series may have further members that aren't given here. A pair of members is compared in the methods that have both. The methods disagree on it if two put it in opposite orders, each by more than any stated margin, and it's otherwise too close to tell if one is within that margin. Signs are counted likewise. A percentage is null where the mean size is within the margin. Agreement between methods doesn't show that they're right.", "quantities": [{"quantity": "its energy over the compounds into which it could split, in meV per formula unit", "methods_and_checks": ["DFT in VASP at 0 K, in small ordered cells, from structures that the learned potential PET-MAD proposed. Each functional has its own relaxations, but for HSE06, which is on the r²SCAN+rVV10 structures. For such cells it has no check against measurements. A doped cell is one arrangement in one shape of cell, either of which can decide the sign of a change."], "members": [{"member": "Nb", "r²SCAN+rVV10": 24.1, "PBEsol": 21.6, "LDA": 22.8, "HSE06": 20.8}, {"member": "Ta", "r²SCAN+rVV10": 26.7, "PBEsol": 24.9, "LDA": 28.5, "HSE06": 21.0}], "agreement": {"margin": 1.5, "all methods": {"on_each_member's_sign": {"agree": 2, "disagree": 0}, "on_each_pair's_order": {"agree": 0, "disagree": 0, "too_close_to_tell": 1}}, "PBEsol against r²SCAN+rVV10": {"on_each_member's_sign": {"agree": 2, "disagree": 0}, "on_each_pair's_order": {"agree": 1, "disagree": 0}, "mean_difference": -2.15, "mean_absolute_difference_as_percent_of_the_mean_size": 8.5, "mean_absolute_difference_in_changes_between_members_as_percent_of_their_mean_size": 26.9}, "LDA against r²SCAN+rVV10": {"on_each_member's_sign": {"agree": 2, "disagree": 0}, "on_each_pair's_order": {"agree": 1, "disagree": 0}, "mean_difference": 0.25, "mean_absolute_difference_as_percent_of_the_mean_size": 6.1, "mean_absolute_difference_in_changes_between_members_as_percent_of_their_mean_size": 119.2}, "HSE06 against r²SCAN+rVV10": {"on_each_member's_sign": {"agree": 2, "disagree": 0}, "on_each_pair's_order": {"agree": 0, "disagree": 0, "too_close_to_tell": 1}, "mean_difference": -4.5, "mean_absolute_difference_as_percent_of_the_mean_size": 17.7, "mean_absolute_difference_in_changes_between_members_as_percent_of_their_mean_size": 92.3}}}]}